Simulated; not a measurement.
{"formula": "LuCu6O8Br", "space_group": "Fm-3m", "property": "magnetic ground state among collinear orders", "method": {"name": "r²SCAN", "program": "dft", "known_error": "On oxides and halides that come out as metals without a U in our tests, it told rightly whether a magnet has a net moment or is an antiferromagnet in 25 of 44, and gave moments to 32 of 38 that have no magnetic order. Its competing phases and elements may have used any of our builds. Put on one zero, their energies agreed within 0.13 meV per atom in nine of ten, but about one magnetic run in fifty ended in another state."}, "notes": ["The moments are spins alone, and a site's is that within a sphere whose radius is about 0.4 of its atom's shortest bond.", "The polarisation is averaged over about 0.1 eV.", "Without a U, r²SCAN can turn an insulating oxide or halide with moments into a metal.", "r²SCAN can give a metal moments that are too large, or that the real one lacks, and can choose the wrong order."], "caution": "Some of these results are doubtful; see the notes after them.", "values": {"magnetic_order": "ferrimagnetic", "kind_of_order_is_decided_in_this_method": true, "net_moment_μB_per_formula_unit": 2.0, "magnetisation_T": 0.12, "site_moments_μB": {"Cu": [0.39, -0.54], "O": [0.12, 0.01]}, "spin_polarisation_at_fermi_level_percent": 95, "whole_band_gap_of_the_insulating_spin_eV": 0.27, "list_of_orders": [{"order": "the ground state's order (spins opposed in 1/3 of the Cu–Cu pairs at 3.24 Å and 1/3 at 4.58 Å)", "energy_meV_per_magnetic_atom": -0.8}, {"order": "parallel spins", "energy_meV_per_magnetic_atom": 0}, {"order": "spins opposed in 2/3 of the Cu–Cu pairs at 3.24 Å and none at 4.58 Å", "energy_meV_per_magnetic_atom": 4.2}, {"order": "spins opposed in 5/12 of the Cu–Cu pairs at 3.24 Å and half at 4.58 Å", "energy_meV_per_magnetic_atom": 4.4}]}, "structure": {"cell": {"a": 9.16}, "sites": [["Lu", "4a", 0, 0, 0], ["Cu", "24d", 0, 0.25, 0.25], ["Br", "4b", 0.5, 0.5, 0.5], ["O", "32f", 0.1434, 0.1434, 0.1434]], "relaxed_in": "r²SCAN", "starting_structure": "a guess, made by putting other elements into another crystal's structure, and relaxing or resizing it with learned potentials"}, "ground_state": {"method": "r²SCAN", "program": "dft", "energy_above_hull_meV_per_atom": 0}, "notes_on_the_results": {"notes": ["By their coarse meshes of k-points, the list's energies can be several meV off.", "Spins are opposed in 1/3 of the Cu–Cu pairs at 3.24 Å and in 1/3 at 4.58 Å.", "This is the lowest state found from 12 collinear starts. The list's distances and energies, per Cu, are from rougher runs with fewer k-points, on the structure relaxed from parallel spins. With the two compared states relaxed and with the full k-points, this state lies 4.2 meV per Cu below parallel spins. The list leaves out further states, from +9.5 up.", "In its magnetic order, a distortion strains the crystal by up to 0.3% and shifts atoms by up to 0.03 Å, which is averaged out in the structure that is given. Before that averaging, 5/6 of Cu has 4 O (2 at 1.90 and 2 at 1.91 Å) and 1/6 has 4 O at 1.93 Å.", "It is a half-metal, with its gap in the minority spin."]}}